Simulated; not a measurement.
{"material": "Im-3m Ra(100) on P2₁2₁2₁ GeF₂(100)", "family": "metals on semiconductors and insulators", "design": {"substrate": "GeF2", "film": "Ra", "fit": 1}, "method": "Our DFT code. r²SCAN+rVV10 with PAW at 480 eV and a dipole correction, on two stoichiometric slabs that meet at one interface, in vacuum. A metal's slab is about 12 Å thick, and another's about 18 to 22 Å, or less in the densest crystals. The learned potential PET-MAD, with D3, thins the strained film, relaxes each slab's far face, and searches the placings of a few stored endings. It moves a magnetic metal, and some other magnets, only as a whole, and those thin as a usual metal does. For up to three pairs of endings, DFT then relaxes up to 6 Å on each side of the interface, with the rest of the film rigid, and the same atoms of each slab alone. The values are those of the pair with the highest work of separation less the cost of its two cuts, which is the potential's less what the bare slabs gain in DFT. Band edges are the unstrained bulk crystals' in HSE06, plus spin–orbit shifts from r²SCAN in VASP where an element is as heavy as Cu (in a magnet, only with Se, Br, Te or I). They are lined up by the atoms' potentials in each slab's middle, and followed to the interface along any field there. Where a metal's carriers enter r²SCAN's own bands, they are read just behind the relaxed atoms. The crystals were relaxed once beforehand in VASP's r²SCAN+rVV10, and PET-MAD ranked their faces.", "check_against_measurements": {"summary": "The barriers were compared with published measurements on 249 pairs, whatever face was measured and with a pair's two barriers related by its measured gap, and were 0.45 eV off for electrons and 0.53 for holes (root mean square), with the largest misses on wide gaps. Their differences between two substrates under one metal beat predicting none, though for electrons only narrowly without the gaps of over 5 eV, but those between two metals on one substrate didn't: they were 0.44 eV off against 0.38, though 70% of those measured at 0.2 eV or more had the right sign. The works were compared with those of 62 pairs, mostly from liquid drops on ceramics or glass and then raised by 28% (the median by which the solid metals' calculated surface energies exceed their liquids' measured surface tensions), and were 0.76 J/m² too high on average, most of all on nitrides, SiC and diamond, and their differences were worse than predicting none (1.04 against 0.54 J/m²). The dipole is unchecked. Where two metals' barriers were calculated to differ by 0.65 eV or more, the measured difference was typically a third of that, so a ranking of metals is the calculation's, and may not hold in real contacts. The 25 electron barriers that were calculated at 0.6 eV or less, with 1.5 eV or more for holes, were 0.5 eV too low on average. About a fifth of the library was added after this comparison: most of its magnets, ordered alloys and semimetals, every crystal of over 24 atoms, and those with Pr, Nd or a noble gas. Eleven electron barriers with those metals, seven of them Cr's, were then 0.77 eV off, or 0.43 without Cr on BN, which was 2.2 eV too low. Three more were stopped unfinished.", "properties": {"electron barrier": {"bar": "missed, with an error in a change of substrate of 0.63 eV, against a bar of 0.40 and 1.31 for predicting no change", "least_change_taken_as_resolved": "0.65 eV"}, "hole barrier": {"bar": "missed, with an error in a change of substrate of 0.80 eV, against a bar of 0.40 and 1.71 for predicting no change", "least_change_taken_as_resolved": "0.8 eV"}}, "failed": {"a barrier's change between two metals on one substrate": "an error of 0.44 eV, against a bar of 0.40 and 0.38 for predicting no change", "work of separation": "an error in a change of 1.04 J/m², against a bar of 0.45 and 0.54 for predicting no change"}}, "known_limit": "Against measurements of liquid metals on crystals with a gap, this method's works of separation did worse than predicting no change. They are those of ideal, clean faces, and can be many times the measured ones, above all on diamond, SiC and nitrides.", "no_result": "In the learned potential PET-MAD the two crystals' atoms mix at once, so the search found no abrupt interface.", "run_times": ["HSE06 band edges of a bulk crystal in our DFT code (12 atoms): 11 s on 16 vCPUs (AMD EPYC).", "r²SCAN+rVV10 potentials and edges of a bulk crystal in our DFT code (12 atoms): 6 s on 16 vCPUs (AMD EPYC)."]}